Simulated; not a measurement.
{"material": "P4₂/mnm TiO₂(100) on Fm-3m LaAs(100)", "family": "junctions of semiconductors and insulators", "design": {"substrate": "LaAs", "film": "TiO2", "fit": 1}, "method": "Our DFT code. r²SCAN+rVV10 with PAW at 480 eV and a dipole correction, on two stoichiometric slabs that meet at one interface, in vacuum. A metal's slab is about 12 Å thick, and another's about 18 to 22 Å, or less in the densest crystals. The learned potential PET-MAD, with D3, thins the strained film, relaxes each slab's far face, and searches the placings of a few stored endings. It moves a magnetic metal, and some other magnets, only as a whole, and those thin as a usual metal does. For up to three pairs of endings, DFT then relaxes up to 6 Å on each side of the interface, with the rest of the film rigid, and the same atoms of each slab alone. The values are those of the pair with the highest work of separation less the cost of its two cuts, which is the potential's less what the bare slabs gain in DFT. Band edges are the unstrained bulk crystals' in HSE06, plus spin–orbit shifts from r²SCAN in VASP where an element is as heavy as Cu (in a magnet, only with Se, Br, Te or I). They are lined up by the atoms' potentials in each slab's middle, and followed to the interface along any field there. Where a metal's carriers enter r²SCAN's own bands, they are read just behind the relaxed atoms. The crystals were relaxed once beforehand in VASP's r²SCAN+rVV10, and PET-MAD ranked their faces.", "check_against_measurements": {"summary": "The valence offsets were compared with published measurements on 103 pairs, whatever face was measured, and the conduction offsets on 40, many of them derived from measured gaps. They were 0.91 and 0.93 eV off (root mean square). Half of the valence offsets were within 0.38 eV, but 19 missed by over 1 eV, and the worst by 3.9 eV. Sorted afterwards, those with a face that is said to be made neutral by a partly filled plane, or with a warning of a field, did no better than predicting no change, and those with a gap of over 6 eV were about 1.2 eV off. The work and the dipole are unchecked. About a fifth of the library was added after this comparison: most of its magnets, ordered alloys and semimetals, every crystal of over 24 atoms, and those with Pr, Nd or a noble gas.", "properties": {"valence offset": {"bar": "missed, with a mean error in a change of 0.92 eV, against a bar of 0.35 and 1.76 for predicting no change", "least_change_taken_as_resolved": "0.95 eV"}, "conduction offset": {"bar": "missed, with a mean error in a change of 0.70 eV, against a bar of 0.35 and 1.42 for predicting no change", "least_change_taken_as_resolved": "0.95 eV"}}}, "known_limit": "Our DFT code often warns that a k-mesh, which is shifted off Γ, lacks the crystal's symmetry. For 107 bulk crystals with that warning, the HSE06 gaps were within 0.1 eV of VASP's. Its effect on the slabs is untested.", "no_result": "LaAs has no gap in HSE06 with spin–orbit coupling.", "run_times": ["structure search with the learned potential PET-MAD and D3 (104 atoms): 113 s on 16 vCPUs (Intel Xeon).", "r²SCAN+rVV10 potentials and edges of a bulk crystal in our DFT code, 2 runs (2 to 6 atoms): 4 to 5 s each on 16 vCPUs (AMD EPYC).", "HSE06 band edges of a bulk crystal in our DFT code, 2 runs (2 to 6 atoms): 5 to 6 s each on 16 vCPUs (AMD EPYC)."]}